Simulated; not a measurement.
{"series": "Wet etching by NH₂O⁻, with 3 further water molecules: Si(OH)–NHSiH₃, with OH or NHSiH₃ on the centre", "what_changes": "the number of NHSiH₃ groups on the centre", "about": "These values are gathered from the members' own records, and the series may have further members that aren't given here. A pair of members is compared in the methods that have both. The methods disagree on it if two put it in opposite orders, each by more than any stated margin, and it's otherwise too close to tell if one is within that margin. Signs are counted likewise. A percentage is null where the mean size is within the margin. Agreement between methods doesn't show that they're right.", "quantities": [{"quantity": "the free-energy barrier at 25 °C, in kJ/mol, as the largest rise from the separate reactants, their complex or an intermediate", "methods_and_checks": ["Each cluster is a free molecule, whose name gives the bond that breaks after a dash, or as atoms 1 and 2 of its SMILES, and one step's rate isn't a film's etch rate. The functionals' values are def2-TZVPD single points by PySCF 2.15.1, in SMD water unless another continuum is named, on B3LYP-D4's structures, which a learned potential proposed, and with B3LYP-D4's vibrations. Any CCSD(T) is Psi4 1.11's DLPNO, with MP2's correction to the basis limit and ωB97M-V's solvation. The separate reactants are the cluster alone, and the etchant with its waters, each at 1 mol/L but for water, which is pure. Every method's barrier is along the path whose top is the lowest found by ωB97M-V, though it may start from a minimum beside that path, and every method's highest free energy is on that same path, which needn't be the lowest by the other methods. These calculations missed their check against measurements. ωB97M-V's barriers are 13 kJ/mol (17%) off on average for molecules in water, and order 49 of 53 clearly different pairs rightly, but its differences are about as far off as the measured ones are large. Against films' etch rates it's 27 kJ/mol (30%) off for Si, Ge and their compounds, and 44 (54%) too low for metals' oxides. It orders only 24 of 35 clear pairs of films rightly, and wrongly makes nitride faster than silica in dilute HF, and Ge slower than Si in H₂O₂."], "members": [{"member": "Si(OH)₃–NHSiH₃", "note": "Associative.", "ωB97M-V": 54.3, "PBE0-D3(BJ)": 58.7, "r²SCAN-D4": 50.2, "LC-ωPBE-D3(BJ)": 53.0, "ωB97M-V in C-PCM": 60.3}, {"member": "Si(NHSiH₃)₂(OH)–NHSiH₃", "note": "Associative.", "ωB97M-V": 48.9, "PBE0-D3(BJ)": 59.2, "r²SCAN-D4": 47.7, "LC-ωPBE-D3(BJ)": 56.9, "ωB97M-V in C-PCM": 54.3}], "agreement": {"margin": 4.0, "all methods": {"on_each_member's_sign": {"agree": 2, "disagree": 0}, "on_each_pair's_order": {"agree": 0, "disagree": 0, "too_close_to_tell": 1}}, "PBE0-D3(BJ) against ωB97M-V": {"on_each_member's_sign": {"agree": 2, "disagree": 0}, "on_each_pair's_order": {"agree": 0, "disagree": 0, "too_close_to_tell": 1}, "mean_difference": 7.35, "mean_absolute_difference_as_percent_of_the_mean_size": 14.2, "mean_absolute_difference_in_changes_between_members_as_percent_of_their_mean_size": 109.3}, "r²SCAN-D4 against ωB97M-V": {"on_each_member's_sign": {"agree": 2, "disagree": 0}, "on_each_pair's_order": {"agree": 0, "disagree": 0, "too_close_to_tell": 1}, "mean_difference": -2.65, "mean_absolute_difference_as_percent_of_the_mean_size": 5.1, "mean_absolute_difference_in_changes_between_members_as_percent_of_their_mean_size": 53.7}, "LC-ωPBE-D3(BJ) against ωB97M-V": {"on_each_member's_sign": {"agree": 2, "disagree": 0}, "on_each_pair's_order": {"agree": 0, "disagree": 0, "too_close_to_tell": 1}, "mean_difference": 3.35, "mean_absolute_difference_as_percent_of_the_mean_size": 9.0, "mean_absolute_difference_in_changes_between_members_as_percent_of_their_mean_size": 172.2}, "ωB97M-V in C-PCM against ωB97M-V": {"on_each_member's_sign": {"agree": 2, "disagree": 0}, "on_each_pair's_order": {"agree": 1, "disagree": 0}, "mean_difference": 5.7, "mean_absolute_difference_as_percent_of_the_mean_size": 11.0, "mean_absolute_difference_in_changes_between_members_as_percent_of_their_mean_size": 11.1}}}, {"quantity": "the path's highest free energy above the separate reactants at 25 °C, in kJ/mol", "methods_and_checks": ["Each cluster is a free molecule, whose name gives the bond that breaks after a dash, or as atoms 1 and 2 of its SMILES, and one step's rate isn't a film's etch rate. The functionals' values are def2-TZVPD single points by PySCF 2.15.1, in SMD water unless another continuum is named, on B3LYP-D4's structures, which a learned potential proposed, and with B3LYP-D4's vibrations. Any CCSD(T) is Psi4 1.11's DLPNO, with MP2's correction to the basis limit and ωB97M-V's solvation. The separate reactants are the cluster alone, and the etchant with its waters, each at 1 mol/L but for water, which is pure. Every method's barrier is along the path whose top is the lowest found by ωB97M-V, though it may start from a minimum beside that path, and every method's highest free energy is on that same path, which needn't be the lowest by the other methods. These calculations missed their check against measurements. ωB97M-V's barriers are 13 kJ/mol (17%) off on average for molecules in water, and order 49 of 53 clearly different pairs rightly, but its differences are about as far off as the measured ones are large. Against films' etch rates it's 27 kJ/mol (30%) off for Si, Ge and their compounds, and 44 (54%) too low for metals' oxides. It orders only 24 of 35 clear pairs of films rightly, and wrongly makes nitride faster than silica in dilute HF, and Ge slower than Si in H₂O₂."], "members": [{"member": "Si(OH)₃–NHSiH₃", "ωB97M-V": 44.4, "PBE0-D3(BJ)": 43.9, "r²SCAN-D4": 34.1, "LC-ωPBE-D3(BJ)": 47.1, "ωB97M-V in C-PCM": 42.5}, {"member": "Si(NHSiH₃)₂(OH)–NHSiH₃", "ωB97M-V": 41.3, "PBE0-D3(BJ)": 48.2, "r²SCAN-D4": 36.7, "LC-ωPBE-D3(BJ)": 50.5, "ωB97M-V in C-PCM": 40.3}], "agreement": {"margin": 4.0, "all methods": {"on_each_member's_sign": {"agree": 2, "disagree": 0}, "on_each_pair's_order": {"agree": 0, "disagree": 0, "too_close_to_tell": 1}}, "PBE0-D3(BJ) against ωB97M-V": {"on_each_member's_sign": {"agree": 2, "disagree": 0}, "on_each_pair's_order": {"agree": 0, "disagree": 0, "too_close_to_tell": 1}, "mean_difference": 3.2, "mean_absolute_difference_as_percent_of_the_mean_size": 8.6, "mean_absolute_difference_in_changes_between_members_as_percent_of_their_mean_size": null}, "r²SCAN-D4 against ωB97M-V": {"on_each_member's_sign": {"agree": 2, "disagree": 0}, "on_each_pair's_order": {"agree": 0, "disagree": 0, "too_close_to_tell": 1}, "mean_difference": -7.45, "mean_absolute_difference_as_percent_of_the_mean_size": 17.4, "mean_absolute_difference_in_changes_between_members_as_percent_of_their_mean_size": null}, "LC-ωPBE-D3(BJ) against ωB97M-V": {"on_each_member's_sign": {"agree": 2, "disagree": 0}, "on_each_pair's_order": {"agree": 0, "disagree": 0, "too_close_to_tell": 1}, "mean_difference": 5.95, "mean_absolute_difference_as_percent_of_the_mean_size": 13.9, "mean_absolute_difference_in_changes_between_members_as_percent_of_their_mean_size": null}, "ωB97M-V in C-PCM against ωB97M-V": {"on_each_member's_sign": {"agree": 2, "disagree": 0}, "on_each_pair's_order": {"agree": 0, "disagree": 0, "too_close_to_tell": 1}, "mean_difference": -1.45, "mean_absolute_difference_as_percent_of_the_mean_size": 3.4, "mean_absolute_difference_in_changes_between_members_as_percent_of_their_mean_size": null}}}]}